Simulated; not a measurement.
{"formula": "MnCm6Si2S14", "space_group": "P3", "property": "magnetic ground state among collinear orders", "method": {"name": "r²SCAN", "program": "dft", "known_error": "On compounds of Ce, Yb and the actinides in our tests, it told rightly whether a magnet has a net moment or is an antiferromagnet in 29 of 41, and gave moments to 30 of 43 that have no magnetic order."}, "notes": ["The moments are spins alone, and a site's is that within a sphere whose radius is about 0.4 of its atom's shortest bond.", "A label such as Cm1 counts that element's sites, in the structure's order.", "The values with spin–orbit coupling rest on a further run, with no atom moved and the spins started along c. All the others leave it out.", "Nearly all the compounds of Cm from which the hull is built are copies of like elements' compounds, so a missing competing phase is likelier than usual."], "caution": "Some of these results are doubtful; see the notes after them.", "structure": {"cell": {"a": 10.06, "c": 5.696}, "sites": [["Mn", "1a", 0, 0, 0.0067], ["Cm", "3d", 0.1254, 0.3571, 0.2434], ["Cm", "3d", 0.3568, 0.2312, 0.7374], ["Si", "1b", "1/3", "2/3", 0.6573], ["Si", "1c", "2/3", "1/3", 0.1492], ["S", "1b", "1/3", "2/3", 0.0246], ["S", "1c", "2/3", "1/3", 0.5171], ["S", "3d", 0.0882, 0.2472, 0.7707], ["S", "3d", 0.1105, 0.5877, 0.5119], ["S", "3d", 0.247, 0.1612, 0.2513], ["S", "3d", 0.5228, 0.1102, 0.0055]], "relaxed_in": "r²SCAN", "starting_structure": "a guess, made by putting other elements into another crystal's structure, with its cell estimated from like compounds, by learned potentials and a fit to DFT's volumes"}, "values": {"magnetic_order": "antiferromagnetic", "kind_of_order_is_decided_in_this_method": true, "net_moment_μB_per_formula_unit": 0.0, "site_moments_μB": {"Mn": [4.25, -4.25], "Cm1": [6.7, -6.7], "Cm2": [6.71, -6.71], "S3": [0.04, -0.04], "S5": [0.04, -0.04]}, "with_spin_orbit": {"sizes_of_spin_moments_μB": {"Mn": 4.25, "Cm": 6.54}}, "without_it_on_the_same_k_points": {"sizes_of_spin_moments_μB": {"Mn": 4.25, "Cm": 6.71}}, "list_of_orders": [{"order": "the ground state's order (spins opposed in all of the Cm1–Mn pairs at 3.44 Å, all of the Cm2–Mn pairs at 3.52 Å, all of the Cm1–Cm2 pairs at 4.23 Å, none at 4.28 Å, none of the Cm1–Cm1 pairs at 4.76 Å, all of the Cm1–Cm2 pairs at 5.46 Å, none at 5.50 Å, all of the Cm1–Cm1 pairs at 5.69 Å and all of the Cm2–Cm2 pairs at 5.69 Å)", "energy_meV_per_magnetic_atom": -26}, {"order": "spins opposed in all of the Cm1–Mn pairs at 3.44 Å, all of the Cm2–Mn pairs at 3.52 Å, all of the Cm1–Cm2 pairs at 4.23 Å, none at 4.28 Å, 2/3 of the Cm1–Cm1 pairs at 4.76 Å, 1/3 of the Cm1–Cm2 pairs at 5.46 Å, 2/3 at 5.50 Å, all of the Cm1–Cm1 pairs at 5.69 Å and all of the Cm2–Cm2 pairs at 5.69 Å", "energy_meV_per_magnetic_atom": -26}, {"order": "Cm opposed to Mn (spins opposed in all of the Cm1–Mn pairs at 3.44 Å, all of the Cm2–Mn pairs at 3.52 Å, none of the Cm1–Cm2 pairs at 4.23 Å, none at 4.28 Å, none of the Cm1–Cm1 pairs at 4.76 Å, none of the Cm1–Cm2 pairs at 5.46 Å, none at 5.50 Å, none of the Cm1–Cm1 pairs at 5.69 Å and none of the Cm2–Cm2 pairs at 5.69 Å)", "energy_meV_per_magnetic_atom": -22}, {"order": "parallel spins", "energy_meV_per_magnetic_atom": 0}]}, "ground_state": {"method": "r²SCAN", "program": "dft", "energy_above_hull_meV_per_atom": 0}, "notes_on_the_results": {"notes": ["By their coarse meshes of k-points, the list's energies can be several meV off.", "Spins are opposed in all of the Cm1–Mn pairs at 3.43 Å and in all of the Cm2–Mn pairs at 3.51 Å. The spins form alternating (001) layers, 1.4 to 2.8 Å apart. The pairs that S bridges at over 140° are Cm–S–Mn at 5.22 Å (142°), all parallel; Cm–S–Cm at 5.46 Å (154 to 155°), all parallel; and Cm–S–Cm at 5.70 Å (142°), all opposed.", "This is the lowest state found from 30 collinear starts. The list's distances and energies, per Mn or Cm atom, are from rougher runs with fewer k-points, on the structure relaxed from parallel spins. With the two compared states relaxed and with the full k-points, this state lies 27 meV per Mn or Cm atom below parallel spins. The list leaves out further states, from −21 up.", "Without a U, the gap in r²SCAN of a compound with moments on an open d shell can be several times too narrow."]}}